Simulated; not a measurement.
{"formula": "LiCa3PtO6", "space_group": "R-3c", "property": "plasma frequency and Fermi velocity", "method": {"name": "r²SCAN", "program": "The DFT code and BoltzTraP2 26.3.1", "known_error": "In our tests on 28 metals, its plasma frequencies missed the measured ones by 13% in the median and were mostly too high, most of all in the magnets Fe and FeSn, at 1.7 and 2.6 times the measured."}, "notes": ["BoltzTraP2 interpolated the bands from 1782 irreducible k-points. The sums over the Fermi surface are at 300 K, without spin–orbit coupling. The plasma frequency is Drude's, unscreened. All electrons are taken to have one mean free path λ, which isn't calculated. Correlations that make electrons heavier are left out.", "These are the figures of the magnetic order that is given, and can change much with that order.", "The remaining notes are on the crystal's structure and ground state.", "Without a U, r²SCAN can turn an insulating oxide or halide with moments into a metal.", "The magnetic orders were compared without spin–orbit coupling, which is strong on Pt, and can change which is lowest.", "r²SCAN can give a metal moments that are too large, or that the real one lacks, and can choose the wrong order."], "caution": "The crystal's structure or ground state is in some doubt; see the notes after the results.", "values": {"plasma_frequency_eV": 1.16, "rms_fermi_velocity_1e5_m_per_s": 1.31, "resistivity_times_mean_free_path_1e-16_ohm_m2": 52.1, "lowest_plasma_frequency_eV": 1.14, "highest_plasma_frequency_eV": 1.21, "resistivity_times_mean_free_path_along_best_axis_1e-16_ohm_m2": 51.6, "resistivity_times_mean_free_path_along_worst_axis_1e-16_ohm_m2": 53.2, "spin_polarisation_of_current_percent": -99}, "structure": {"cell": {"a": 9.205, "c": 10.772}, "sites": [["Li", "6a", 0, 0, 0.25], ["Ca", "18e", 0.3581, 0, 0.25], ["Pt", "6b", 0, 0, 0], ["O", "36f", 0.0286, 0.1866, 0.3928]], "relaxed_in": "r²SCAN", "starting_structure": "a guess, made by putting other elements into a known structure and scaling its cell"}, "ground_state": {"method": "r²SCAN", "program": "dft", "energy_above_hull_meV_per_atom": 0, "magnetic_order": "ferromagnetic"}, "notes_on_the_results": {"notes": ["The plasma frequency is 1.14 eV in the ab plane and 1.21 along c, with a root mean square of 1.16.", "The resistivity times λ is 51.6 × 10⁻¹⁶ Ω m² in the ab plane and 53.2 along c, with a harmonic mean of 52.1.", "The mean plasma frequency is 0.10 eV for the majority spin and 1.16 eV for the minority spin, which add in squares. In these sums the two spins have 0.01 and 0.35 states per eV and atom, with root-mean-square velocities of 0.81 and 1.32 × 10⁵ m/s. With one relaxation time, the current's spin polarisation is 99%, in favour of the minority spin.", "The remaining notes are on the crystal's structure and ground state.", "The Pt ions lie on a symmetry axis and, by a rough count from the net moment, may have their d level partly filled. Uniform strains that split it led to no clearly lower state, but no run started from a Jahn–Teller distortion that alternates from ion to ion. So r²SCAN could have missed a gap that needs such a distortion, or an order of the orbitals or charges.", "Spin–orbit coupling takes the ground state's largest spin moment from 0.32 to 0.21 μB."]}, "run_times": {"this_property": ["r²SCAN single point with band energies, 12 runs (22 atoms, 8×8×8 k-mesh, spin-polarised): from 25 s (bands at 320 k-points) to 1.8 min (bands at 594 k-points) on 16 vCPUs, summing to 11 min.", "BoltzTraP2, band interpolation and Boltzmann transport, 5 runs (22 atoms): from 4 s (11 bands, 40 irreducible k-points) to 31 s (11 bands, 1,782 irreducible k-points) on 4 vCPUs (AMD EPYC), summing to 53 s.", "Together these used 3.0 vCPU-hours."]}}